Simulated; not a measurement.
{"material": "Pnma Ir₂Si(001) on Fm-3m CaF₂(110)", "family": "metals on semiconductors and insulators", "design": {"substrate": "CaF2", "film": "Ir2Si", "fit": 1}, "method": "One abrupt interface between two stoichiometric slabs in vacuum, at 0 K, with the film strained to the substrate. Indices are on the axes of each space group's standard setting. Each crystal was relaxed beforehand in r²SCAN+rVV10 in VASP. The learned potential PET-MAD ranked its faces and endings, and with D3 chose the arrangement, and but for magnetic metals and some other magnets set the film's thinning and inner displacements and each slab's far face, which DFT holds as they are. r²SCAN+rVV10 in our DFT code (PAW, 480 eV, dipole correction) relaxed up to 6 Å on each side of the interface, and the same atoms of each slab alone, for up to three pairs of endings. The values are those of the pair with the highest work of separation less the cost of its two cuts, which is the potential's less what the bare slabs gain in DFT. Band edges are those of the unstrained bulk crystals in HSE06, plus any spin–orbit shift from r²SCAN in VASP, lined up by the atoms' potentials in each slab's middle, and followed to the interface along any field there.", "check_against_measurements": {"summary": "The barriers were compared with published measurements on 249 pairs, whatever face was measured and with a pair's two barriers related by its measured gap, and were 0.45 eV off for electrons and 0.53 for holes (root mean square), with the largest misses on wide gaps. Their differences between two substrates under one metal beat predicting none, though for electrons only narrowly without the gaps of over 5 eV, but those between two metals on one substrate didn't: they were 0.44 eV off against 0.38, though 70% of those measured at 0.2 eV or more had the right sign. The works were compared with those of 62 pairs, mostly from liquid drops on ceramics or glass and then raised by 28% (the median by which the solid metals' calculated surface energies exceed their liquids' measured surface tensions), and were 0.76 J/m² too high on average, most of all on nitrides, SiC and diamond, and their differences were worse than predicting none (1.04 against 0.54 J/m²). The dipole is unchecked. Where two metals' barriers were calculated to differ by 0.65 eV or more, the measured difference was typically a third of that, so a ranking of metals is the calculation's, and may not hold in real contacts. The 25 electron barriers that were calculated at 0.6 eV or less, with 1.5 eV or more for holes, were 0.5 eV too low on average. About a fifth of the library was added after this comparison: most of its magnets, ordered alloys and semimetals, every crystal of over 24 atoms, and those with Pr, Nd or a noble gas. Eleven electron barriers with those metals, seven of them Cr's, were then 0.77 eV off, or 0.43 without Cr on BN, which was 2.2 eV too low. Three more were stopped unfinished.", "properties": {"electron barrier": {"bar": "missed, with an error in a change of substrate of 0.63 eV, against a bar of 0.40 and 1.31 for predicting no change", "least_change_taken_as_resolved": "0.65 eV"}, "hole barrier": {"bar": "missed, with an error in a change of substrate of 0.80 eV, against a bar of 0.40 and 1.71 for predicting no change", "least_change_taken_as_resolved": "0.8 eV"}}, "failed": {"a barrier's change between two metals on one substrate": "an error of 0.44 eV, against a bar of 0.40 and 0.38 for predicting no change", "work of separation": "an error in a change of 1.04 J/m², against a bar of 0.45 and 0.54 for predicting no change"}}, "known_limit": "Against measurements of liquid metals on crystals with a gap, this method's works of separation did worse than predicting no change. They are those of ideal, clean faces, and can be many times the measured ones, above all on diamond, SiC and nitrides. Our DFT code often warns that a k-mesh, which is shifted off Γ, lacks the crystal's symmetry. For 107 bulk crystals with that warning, the HSE06 gaps were within 0.1 eV of VASP's. Its effect on the slabs is untested.", "warnings": ["Nothing tests how far the two crystals would react in time, or whether this interface could be grown. Other faces, endings or oxygen contents can give very different values."], "substrate": {"formula": "CaF2", "space_group": "Fm-3m", "lattice_lengths_A": [5.427, 5.427, 5.427], "face": "(110)", "cells_in_the_ending": 1, "outer_planes_before_relaxing": "CaF₂, CaF₂ at 1.9 Å", "on_the_relaxed_bare_face": "each element's outermost atom lies at a depth of 0.0 Å for F and 0.2 Å for Ca", "hse06_gap_eV": 9.49, "r2scan_rvv10_gap_without_spin_orbit_coupling_eV": 7.94, "spin_orbit_coupling_included": false, "bare_ionisation_energy_eV": 8.77, "bare_electron_affinity_eV": -0.72}, "film": {"formula": "Ir2Si", "space_group": "Pnma", "lattice_lengths_A": [5.265, 3.976, 7.646], "face": "(001)", "cells_in_the_ending": 1, "outer_planes_before_relaxing": "IrSi, Ir at 1.0 Å, Ir at 1.7 Å, IrSi at 2.6 Å", "on_the_relaxed_bare_face": "each element's outermost atom lies at a depth of 0.0 Å for Ir and 0.2 Å for Si", "note": "The lattice lengths are the unstrained crystal's, and the bare levels the strained film's.", "bare_work_function_eV": 5.0}, "fit": "1 cell of Ir₂Si(001) on 1 of CaF₂(110), with [010] along [1-10], in 20.8 Å² and 54 atoms; the film is strained by +3.1% and −3.5% in the plane and +0.7% along its normal", "values": {"electron_barrier_eV": 4.16, "hole_barrier_eV": 5.33, "work_of_separation_J_per_m2": 0.95, "shortest_distance_across_A": 2.34, "interface_dipole_eV": 1.56}, "standard_errors": {}, "definitions": {"electron_barrier_eV": "The substrate's conduction edge less the Fermi level.", "hole_barrier_eV": "The Fermi level less the substrate's valence edge.", "work_of_separation_J_per_m2": "The energy to part the interface into two relaxed slabs, with the film still strained.", "shortest_distance_across_A": "The shortest distance between an atom of the substrate and one of the film.", "interface_dipole_eV": "How far joining raises the film's levels against the substrate's, from where a common vacuum level puts them."}, "search": ["the learned potential PET-MAD, with D3's dispersion, relaxed 32 placings, and has a work of separation of 1.17 J/m² for this one", "CaF₂ ends, before relaxing and in one cell of its face, in CaF₂, CaF₂ at 1.9 Å", "Ir₂Si ends, before relaxing and in one cell of its face, in IrSi, Ir at 1.0 Å, Ir at 1.7 Å, IrSi at 2.6 Å"], "other_endings": [], "bonding": "shortest distance across 2.34 Å (Ir–F, the film's atom first); contacts within 1.17 times their covalent radii and 0.7 Å of both atoms' shortest: Ir–Ca 4.8 per nm² at 3.14 Å", "structure": {"cell_A": [[3.837, 0.0, 0.0], [0.0, 5.427, 0.0], [0.0, 0.0, 48.0]], "symbols": "Ca F F Ca F F Ca F F Ca F F Ca F F Ca F F Ca F F Ca F F Ca F F Ca F F Ir Si Ir Ir Si Ir Ir Si Ir Ir Si Ir Ir Si Ir Ir Si Ir Ir Si Ir Ir Si Ir", "substrate_atoms": 30, "positions_from_the_learned_potential_A": [[1.92, 2.71, 7.47], [0.0, 4.0, 7.29], [0.0, 1.43, 7.28], [0.0, 5.43, 9.14], [1.92, 1.35, 9.25], [1.92, 4.08, 9.25], [1.92, 2.71, 11.17], [0.0, 4.07, 11.13], [0.0, 1.35, 11.13], [0.0, 0.0, 13.06], [1.92, 1.36, 13.06], [1.92, 4.07, 13.06], [1.92, 2.71, 14.98], [0.0, 4.07, 14.98], [0.0, 1.36, 14.98], [0.0, 0.0, 16.9], [1.92, 1.36, 16.9], [1.92, 4.07, 16.9], [1.92, 2.71, 18.82], [0.0, 4.07, 18.82], [0.0, 1.36, 18.82], [0.0, 0.01, 20.69], [1.92, 1.36, 20.75], [1.92, 4.07, 20.8], [1.92, 2.69, 22.64], [3.84, 4.06, 22.78], [3.84, 1.37, 22.63], [3.84, 0.06, 24.54], [1.92, 1.28, 24.48], [1.92, 4.04, 24.89], [0.0, 3.55, 40.72], [0.01, 1.14, 40.51], [1.93, 5.2, 39.94], [1.92, 2.37, 39.17], [0.01, 3.69, 38.37], [0.01, 0.72, 38.09], [1.92, 4.35, 37.07], [1.92, 1.37, 36.79], [0.01, 2.67, 36.04], [0.0, 5.36, 35.32], [1.92, 4.08, 34.57], [1.92, 1.65, 34.32], [0.0, 3.41, 33.22], [0.01, 0.97, 32.97], [1.92, 5.12, 32.22], [1.93, 2.39, 31.49], [0.01, 3.69, 30.73], [0.01, 0.7, 30.49], [1.92, 4.35, 29.43], [1.92, 1.35, 29.18], [0.01, 2.66, 28.39], [0.01, 5.2, 27.54], [1.93, 3.93, 26.85], [1.93, 1.52, 26.88]], "relaxed_positions_A": [[1.92, 2.71, 7.47], [0.0, 4.0, 7.29], [0.0, 1.43, 7.28], [0.0, 5.43, 9.14], [1.92, 1.35, 9.25], [1.92, 4.08, 9.25], [1.92, 2.71, 11.17], [0.0, 4.07, 11.13], [0.0, 1.35, 11.13], [0.0, 0.0, 13.06], [1.92, 1.36, 13.06], [1.92, 4.07, 13.06], [1.92, 2.71, 14.98], [0.0, 4.07, 14.98], [0.0, 1.36, 14.98], [0.0, 0.0, 16.9], [1.92, 1.36, 16.9], [1.92, 4.07, 16.9], [1.92, 2.71, 18.82], [0.0, 4.07, 18.82], [0.0, 1.36, 18.82], [0.0, -0.0, 20.72], [1.92, 1.36, 20.73], [1.92, 4.07, 20.73], [1.92, 2.71, 22.67], [3.84, 4.05, 22.61], [3.84, 1.34, 22.64], [3.84, -0.05, 24.48], [1.92, 1.32, 24.56], [1.92, 4.11, 24.51], [0.0, 3.55, 40.81], [0.0, 1.15, 40.6], [1.92, 5.2, 40.03], [1.92, 2.37, 39.26], [0.0, 3.69, 38.47], [0.0, 0.72, 38.18], [1.92, 4.35, 37.17], [1.92, 1.37, 36.88], [0.0, 2.67, 36.13], [0.0, 5.36, 35.41], [1.92, 4.08, 34.66], [1.92, 1.65, 34.42], [0.0, 3.41, 33.31], [0.0, 0.97, 33.07], [1.92, 5.12, 32.32], [1.92, 2.39, 31.58], [0.0, 3.7, 30.82], [0.0, 0.71, 30.58], [1.92, 4.36, 29.51], [1.92, 1.32, 29.21], [0.0, 2.65, 28.5], [0.0, 5.23, 27.61], [1.92, 3.95, 27.07], [1.92, 1.59, 26.89]], "largest_force_eV_per_A": 0.049}, "run_times": ["structure search with the learned potential PET-MAD and D3 (54 atoms): 121 s on 16 vCPUs (AMD EPYC).", "r²SCAN+rVV10 potentials and edges of a bulk crystal in our DFT code (3 atoms): 9 s on 16 vCPUs (Intel Xeon).", "HSE06 band edges of a bulk crystal in our DFT code (3 atoms): 5 s on 16 vCPUs (Intel Xeon).", "r²SCAN+rVV10 relaxation of a slab in our DFT code, 3 runs (24 to 54 atoms): 21 to 285 s each on 16 vCPUs (AMD EPYC, Intel Xeon).", "r²SCAN+rVV10 single point of a slab in our DFT code, 3 runs (24 to 54 atoms): 23 to 178 s each on 16 vCPUs (AMD EPYC, Intel Xeon)."]}